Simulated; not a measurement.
{"formula": "RhIn5", "space_group": "I4/mcm", "property": "plasma frequency and Fermi velocity", "method": {"name": "r²SCAN", "program": "The DFT code and BoltzTraP2 26.3.1", "known_error": "In our tests on 28 metals, its plasma frequencies missed the measured ones by 13% in the median and were mostly too high, most of all in the magnets Fe and FeSn, at 1.7 and 2.6 times the measured."}, "notes": ["BoltzTraP2 interpolated the bands from 3349 irreducible k-points. The sums over the Fermi surface are at 300 K, without spin–orbit coupling. The plasma frequency is Drude's, unscreened. All electrons are taken to have one mean free path λ, which isn't calculated. Correlations that make electrons heavier are left out."], "caution": "The crystal's structure or ground state is in some doubt; see the notes after the results.", "structure": {"cell": {"a": 7.085, "c": 10.769}, "sites": [["Rh", "4a", 0, 0, 0.25], ["In", "4c", 0, 0, 0], ["In", "16l", 0.153, 0.653, 0.1437]], "relaxed_in": "r²SCAN", "starting_structure": "a guess, made by putting other elements into another crystal's structure, and relaxing or resizing it with learned potentials"}, "values": {"plasma_frequency_eV": 3.9, "rms_fermi_velocity_1e5_m_per_s": 5.68, "resistivity_times_mean_free_path_1e-16_ohm_m2": 19.8, "lowest_plasma_frequency_eV": 3.46, "highest_plasma_frequency_eV": 4.67, "resistivity_times_mean_free_path_along_best_axis_1e-16_ohm_m2": 14.0, "resistivity_times_mean_free_path_along_worst_axis_1e-16_ohm_m2": 24.9}, "ground_state": {"method": "r²SCAN", "program": "dft", "energy_above_hull_meV_per_atom": 7, "magnetic_order": "none"}, "notes_on_the_results": {"notes": ["The plasma frequency is 3.46 eV in the ab plane and 4.67 along c, with a root mean square of 3.90. On their own k-mesh, these sums have 0.41 states per eV and atom at the Fermi level.", "The resistivity times λ is 24.9 × 10⁻¹⁶ Ω m² in the ab plane and 14.0 along c, with a harmonic mean of 19.8.", "The remaining notes are on the crystal's structure and ground state.", "Learned potentials relaxed some other structures of this formula and put them higher, and DFT didn't calculate them, so one may still be lower."]}, "run_times": {"this_property": ["r²SCAN single point with band energies (12 atoms, 200 k-points, bands at 40 k-points): 15 s on 4 vCPUs (Intel Xeon).", "r²SCAN single point with band energies, 11 runs (12 atoms, 200 k-points): from 7 s (bands at 84 k-points) to 54 s (bands at 1,674 k-points) on 16 vCPUs (AMD EPYC), summing to 5.3 min.", "BoltzTraP2, band interpolation and Boltzmann transport, 5 runs (12 atoms, 5 bands): from 5 s (40 irreducible k-points) to 17 s (1,195 irreducible k-points) on 4 vCPUs (AMD EPYC), summing to 49 s.", "BoltzTraP2, band interpolation and Boltzmann transport (12 atoms, 5 bands, 3,349 irreducible k-points): 57 s on 32 vCPUs (Intel Xeon).", "Together these used 2.0 vCPU-hours."]}}